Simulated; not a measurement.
{"material": "Pnma GeS(001) on P4₂/mnm RuIn₃(101)", "family": "junctions of semiconductors and insulators", "design": {"substrate": "RuIn3", "film": "GeS", "fit": 1}, "method": "One abrupt interface between two stoichiometric slabs in vacuum, at 0 K, with the film strained to the substrate. Indices are on the axes of each space group's standard setting. Each crystal was relaxed beforehand in r²SCAN+rVV10 in VASP. The learned potential PET-MAD ranked its faces and endings, and with D3 chose the arrangement, and but for magnetic metals and some other magnets set the film's thinning and inner displacements and each slab's far face, which DFT holds as they are. r²SCAN+rVV10 in our DFT code (PAW, 480 eV, dipole correction) relaxed up to 6 Å on each side of the interface, and the same atoms of each slab alone, for up to three pairs of endings. The values are those of the pair with the highest work of separation less the cost of its two cuts, which is the potential's less what the bare slabs gain in DFT. Band edges are those of the unstrained bulk crystals in HSE06, plus any spin–orbit shift from r²SCAN in VASP, lined up by the atoms' potentials in each slab's middle, and followed to the interface along any field there.", "check_against_measurements": {"summary": "The valence offsets were compared with published measurements on 103 pairs, whatever face was measured, and the conduction offsets on 40, many of them derived from measured gaps. They were 0.91 and 0.93 eV off (root mean square). Half of the valence offsets were within 0.38 eV, but 19 missed by over 1 eV, and the worst by 3.9 eV. Sorted afterwards, those with a face that is said to be made neutral by a partly filled plane, or with a warning of a field, did no better than predicting no change, and those with a gap of over 6 eV were about 1.2 eV off. The work and the dipole are unchecked. About a fifth of the library was added after this comparison: most of its magnets, ordered alloys and semimetals, every crystal of over 24 atoms, and those with Pr, Nd or a noble gas.", "properties": {"valence offset": {"bar": "missed, with a mean error in a change of 0.92 eV, against a bar of 0.35 and 1.76 for predicting no change", "least_change_taken_as_resolved": "0.95 eV"}, "conduction offset": {"bar": "missed, with a mean error in a change of 0.70 eV, against a bar of 0.35 and 1.42 for predicting no change", "least_change_taken_as_resolved": "0.95 eV"}}}, "warnings": ["Nothing tests how far the two crystals would react in time, or whether this interface could be grown. Other faces, endings or oxygen contents can give very different values."], "caution": "Some of these results are doubtful; see the notes after them.", "substrate": {"formula": "RuIn3", "space_group": "P4_2/mnm", "lattice_lengths_A": [7.008, 7.008, 7.279], "face": "(101)", "cells_in_the_ending": 1, "outer_planes_before_relaxing": "In, In₂ at 0.5 Å, Ru₂ at 1.7 Å, In₂ at 2.1 Å (the cut goes through a plane of In₂, and leaves it partly filled, with In)", "on_the_relaxed_bare_face": "each element's outermost atom lies at a depth of 0.0 Å for In and 1.9 Å for Ru", "hse06_gap_eV": 0.56, "r2scan_rvv10_gap_without_spin_orbit_coupling_eV": 0.38, "spin_orbit_coupling_included": true, "bare_ionisation_energy_eV": 4.48, "bare_electron_affinity_eV": 3.92}, "film": {"formula": "GeS", "space_group": "Pnma", "lattice_lengths_A": [10.519, 3.602, 4.409], "face": "(001)", "cells_in_the_ending": 1, "outer_planes_before_relaxing": "Ge, S₂ at 1.6 Å, Ge at 2.2 Å", "on_the_relaxed_bare_face": "each element's outermost atom lies at a depth of 0.0 Å for Ge and 1.3 Å for S", "note": "The lattice lengths are the unstrained crystal's, and the bare levels the strained film's.", "hse06_gap_eV": 1.69, "r2scan_rvv10_gap_without_spin_orbit_coupling_eV": 1.3, "spin_orbit_coupling_included": true, "bare_ionisation_energy_eV": 5.14, "bare_electron_affinity_eV": 3.45}, "fit": "2 cells of GeS(001) on 1 of RuIn₃(101), with [010] along [010], in 70.8 Å² and 160 atoms; the film is strained by −2.7% and −3.9% in the plane and +3.3% along its normal", "values": {"valence_offset_eV": -0.73, "conduction_offset_eV": 0.4, "work_of_separation_J_per_m2": 1.18, "shortest_distance_across_A": 2.28, "interface_dipole_eV": -0.07, "alignment": "straddling (type I), with the lower conduction edge in RuIn₃ and the higher valence edge in RuIn₃"}, "standard_errors": {}, "definitions": {"valence_offset_eV": "The film's valence edge less the substrate's.", "conduction_offset_eV": "The film's conduction edge less the substrate's.", "work_of_separation_J_per_m2": "The energy to part the interface into two relaxed slabs, with the film still strained.", "shortest_distance_across_A": "The shortest distance between an atom of the substrate and one of the film.", "interface_dipole_eV": "How far joining raises the film's levels against the substrate's, from where a common vacuum level puts them."}, "search": ["the learned potential PET-MAD, with D3's dispersion, relaxed 48 placings of 3 pairs of endings, and has a work of separation of 1.17 J/m² for this one", "RuIn₃ ends, before relaxing and in one cell of its face, in In, In₂ at 0.5 Å, Ru₂ at 1.7 Å, In₂ at 2.1 Å (the cut goes through a plane of In₂, and leaves it partly filled, with In)", "GeS ends, before relaxing and in one cell of its face, in Ge, S₂ at 1.6 Å, Ge at 2.2 Å"], "other_endings": ["in the same DFT with RuIn₃ ending in In, In at 0.5 Å, In at 1.1 Å, Ru₂ at 2.3 Å (the cut goes through a plane of In₂, and leaves it partly filled, with In), which ranks 0.13 J/m² behind: valence offset −0.39 eV, conduction offset +0.74 eV, dipole +0.30 eV and work of separation 0.99 J/m², with a bare ionisation energy of 4.45 eV for RuIn₃ and Ge–Ru nearest across (its joined cell's furthest atom, of Ge, moved 1.23 Å; less sure, for next to no gap in the joined cell, states deep in a bare slab's gap, a rearranged joined cell and the start of a reaction or of mixing)", "in the same DFT with RuIn₃ ending in In, In₂ at 0.4 Å, Ru₂ at 0.8 Å, In₂ at 2.0 Å (the cut goes through a plane of In₂, and leaves it partly filled, with In), which ranks 0.33 J/m² behind: valence offset −0.68 eV, conduction offset +0.45 eV, dipole +0.12 eV and work of separation 0.89 J/m², with a bare ionisation energy of 4.34 eV for RuIn₃ and Ge–Ru nearest across (its joined cell's furthest atom, of Ge, moved 0.95 Å; less sure, for a field in a slab, next to no gap in the joined cell and states deep in a bare slab's gap)"], "bonding": "shortest distance across 2.28 Å (Ge–Ru, the film's atom first); contacts within 1.17 times their covalent radii and 0.7 Å of both atoms' shortest: Ge–Ru 1.4 per nm² at 2.28 Å, S–In 2.8 per nm² at 2.60–2.77 Å, Ge–In 2.8 per nm² at 2.69–2.81 Å", "structure": {"cell_A": [[7.008, 0.0, 0.0], [0.0, 10.104, 0.0], [0.0, 0.0, 64.0]], "symbols": "In In In Ru Ru In In In In In In Ru Ru In In In In In In Ru Ru In In In In In In Ru Ru In In In In In In Ru Ru In In In In In In Ru Ru In In In In In In Ru Ru In In In In In In Ru Ru In In In In In In Ru Ru In In In In In In Ru Ru In In In Ge S S Ge Ge S S Ge Ge S S Ge Ge S S Ge Ge S S Ge Ge S S Ge Ge S S Ge Ge S S Ge Ge S S Ge Ge S S Ge Ge S S Ge Ge S S Ge Ge S S Ge Ge S S Ge Ge S S Ge Ge S S Ge Ge S S Ge Ge S S Ge Ge S S Ge Ge S S Ge", "substrate_atoms": 80, "positions_from_the_learned_potential_A": [[3.63, 2.98, 7.7], [4.43, 6.13, 8.01], [6.03, 0.99, 7.93], [1.07, 0.02, 9.37], [2.44, 4.94, 9.3], [1.06, 2.72, 9.54], [2.29, 7.78, 9.51], [3.54, 0.64, 9.87], [6.98, 5.75, 9.7], [6.0, 8.73, 10.29], [4.6, 3.76, 10.54], [5.91, 1.49, 10.81], [4.61, 6.53, 10.77], [2.35, 5.33, 11.94], [1.09, 0.24, 11.98], [3.52, 8.26, 12.44], [0.01, 3.19, 12.49], [4.59, 1.06, 13.02], [5.92, 6.11, 13.02], [1.09, 4.87, 14.22], [2.41, 9.92, 14.22], [1.09, 7.62, 14.59], [2.42, 2.57, 14.59], [3.5, 5.63, 15.0], [0.0, 0.58, 15.0], [5.92, 3.63, 15.41], [4.59, 8.68, 15.41], [5.92, 6.38, 15.79], [4.6, 1.33, 15.79], [2.42, 0.09, 16.98], [1.09, 5.14, 16.98], [3.5, 3.01, 17.53], [0.0, 8.06, 17.53], [4.59, 5.92, 18.07], [5.92, 0.87, 18.07], [1.09, 9.73, 19.26], [2.41, 4.68, 19.26], [1.09, 2.38, 19.64], [2.42, 7.43, 19.64], [3.5, 0.38, 20.05], [0.0, 5.44, 20.05], [5.92, 8.49, 20.46], [4.59, 3.44, 20.46], [5.92, 1.14, 20.84], [4.6, 6.19, 20.84], [2.42, 4.95, 22.03], [1.09, 10.0, 22.03], [3.5, 7.87, 22.57], [0.0, 2.81, 22.57], [4.59, 0.68, 23.12], [5.92, 5.73, 23.12], [1.09, 4.49, 24.31], [2.41, 9.54, 24.31], [1.09, 7.24, 24.69], [2.42, 2.19, 24.69], [3.5, 5.24, 25.1], [0.0, 0.19, 25.1], [5.92, 3.25, 25.51], [4.59, 8.3, 25.51], [5.92, 6.0, 25.88], [4.6, 0.95, 25.88], [2.42, 9.81, 27.09], [1.08, 4.74, 27.09], [3.46, 2.6, 27.65], [0.01, 7.68, 27.63], [4.56, 5.55, 28.1], [5.9, 0.54, 28.14], [1.07, 9.41, 29.3], [2.41, 4.33, 29.37], [1.0, 2.11, 29.86], [2.46, 7.18, 29.78], [3.44, 0.06, 30.24], [0.02, 5.08, 30.18], [5.81, 8.16, 30.53], [4.66, 3.08, 30.59], [5.86, 0.74, 30.83], [4.64, 5.81, 30.78], [2.41, 4.85, 32.03], [0.96, 9.78, 32.07], [5.21, 1.12, 33.3], [5.22, 0.94, 56.3], [3.47, 1.94, 55.02], [5.22, 9.0, 54.96], [3.47, 4.37, 54.43], [3.47, 9.43, 53.37], [5.22, 4.01, 52.85], [3.47, 7.08, 52.7], [5.22, 1.65, 52.12], [5.22, 6.74, 51.1], [3.47, 2.01, 50.52], [5.22, 9.07, 50.37], [3.47, 4.35, 49.79], [3.47, 9.4, 48.76], [5.22, 4.02, 48.18], [3.47, 7.06, 48.08], [5.22, 1.67, 47.52], [5.22, 6.72, 46.48], [3.46, 2.0, 45.91], [5.22, 9.07, 45.81], [3.47, 4.35, 45.24], [3.47, 9.4, 44.21], [5.22, 4.02, 43.63], [3.47, 7.06, 43.53], [5.22, 1.67, 42.96], [5.22, 6.72, 41.92], [3.46, 2.0, 41.36], [5.22, 9.07, 41.26], [3.47, 4.35, 40.68], [3.47, 9.4, 39.65], [5.22, 4.03, 39.06], [3.45, 7.05, 38.94], [5.25, 1.7, 38.39], [5.21, 6.69, 37.36], [3.5, 1.96, 36.77], [5.18, 9.09, 36.77], [3.44, 4.2, 35.82], [3.5, 9.53, 35.14], [5.27, 3.83, 34.31], [3.46, 7.2, 34.45], [5.13, 6.16, 33.0], [1.72, 0.94, 56.3], [6.98, 1.94, 55.02], [1.72, 9.0, 54.96], [6.97, 4.37, 54.43], [6.97, 9.43, 53.37], [1.72, 4.01, 52.85], [6.97, 7.08, 52.7], [1.71, 1.65, 52.12], [1.72, 6.74, 51.1], [6.97, 2.01, 50.52], [1.72, 9.07, 50.37], [6.97, 4.35, 49.79], [6.97, 9.4, 48.76], [1.72, 4.02, 48.18], [6.97, 7.06, 48.08], [1.71, 1.67, 47.52], [1.71, 6.72, 46.48], [6.97, 2.0, 45.91], [1.72, 9.07, 45.81], [6.97, 4.35, 45.24], [6.97, 9.4, 44.21], [1.72, 4.02, 43.63], [6.97, 7.06, 43.53], [1.71, 1.67, 42.96], [1.71, 6.72, 41.92], [6.97, 2.0, 41.36], [1.72, 9.07, 41.26], [6.97, 4.35, 40.68], [6.97, 9.4, 39.65], [1.72, 4.02, 39.06], [6.96, 7.05, 38.95], [1.72, 1.69, 38.37], [1.7, 6.69, 37.33], [6.98, 1.97, 36.73], [1.68, 9.11, 36.64], [0.11, 4.23, 35.76], [6.87, 9.49, 35.16], [1.84, 3.48, 34.17], [6.84, 7.08, 34.4], [1.68, 7.33, 32.97]], "relaxed_positions_A": [[3.63, 2.98, 7.7], [4.43, 6.13, 8.01], [6.03, 0.99, 7.93], [1.07, 0.02, 9.37], [2.44, 4.94, 9.3], [1.06, 2.72, 9.54], [2.29, 7.78, 9.51], [3.54, 0.64, 9.87], [6.98, 5.75, 9.7], [6.0, 8.73, 10.29], [4.6, 3.76, 10.54], [5.91, 1.49, 10.81], [4.61, 6.53, 10.77], [2.35, 5.33, 11.94], [1.09, 0.24, 11.98], [3.52, 8.26, 12.44], [0.01, 3.19, 12.49], [4.59, 1.06, 13.02], [5.92, 6.11, 13.02], [1.09, 4.87, 14.22], [2.41, 9.92, 14.22], [1.09, 7.62, 14.59], [2.42, 2.57, 14.59], [3.5, 5.63, 15.0], [0.0, 0.58, 15.0], [5.92, 3.63, 15.41], [4.59, 8.68, 15.41], [5.92, 6.38, 15.79], [4.6, 1.33, 15.79], [2.42, 0.09, 16.98], [1.09, 5.14, 16.98], [3.5, 3.01, 17.53], [0.0, 8.06, 17.53], [4.59, 5.92, 18.07], [5.92, 0.87, 18.07], [1.09, 9.73, 19.26], [2.41, 4.68, 19.26], [1.09, 2.38, 19.64], [2.42, 7.43, 19.64], [3.5, 0.38, 20.05], [0.0, 5.44, 20.05], [5.92, 8.49, 20.46], [4.59, 3.44, 20.46], [5.92, 1.14, 20.84], [4.6, 6.19, 20.84], [2.42, 4.95, 22.03], [1.09, 10.0, 22.03], [3.5, 7.87, 22.57], [0.0, 2.81, 22.57], [4.59, 0.68, 23.12], [5.92, 5.73, 23.12], [1.09, 4.49, 24.31], [2.41, 9.54, 24.31], [1.09, 7.24, 24.69], [2.42, 2.19, 24.69], [3.5, 5.24, 25.1], [0.0, 0.19, 25.1], [5.92, 3.25, 25.51], [4.59, 8.3, 25.51], [5.92, 6.0, 25.88], [4.6, 0.95, 25.88], [2.41, 9.82, 27.07], [1.09, 4.76, 27.09], [3.47, 2.55, 27.68], [-0.0, 7.65, 27.64], [4.56, 5.5, 28.1], [5.93, 0.49, 28.13], [1.07, 9.37, 29.31], [2.42, 4.3, 29.38], [1.02, 2.06, 29.87], [2.5, 7.14, 29.75], [3.45, 0.01, 30.21], [0.02, 5.05, 30.17], [5.8, 8.13, 30.48], [4.67, 3.06, 30.56], [5.87, 0.71, 30.85], [4.63, 5.78, 30.81], [2.42, 4.78, 32.02], [0.97, 9.7, 32.03], [5.48, 1.31, 33.3], [5.22, 0.95, 56.34], [3.47, 1.95, 55.06], [5.22, 9.02, 55.0], [3.47, 4.39, 54.48], [3.47, 9.45, 53.41], [5.22, 4.02, 52.89], [3.47, 7.09, 52.74], [5.22, 1.66, 52.16], [5.22, 6.75, 51.14], [3.47, 2.02, 50.56], [5.22, 9.08, 50.41], [3.47, 4.36, 49.83], [3.47, 9.42, 48.8], [5.22, 4.03, 48.23], [3.46, 7.07, 48.12], [5.22, 1.68, 47.56], [5.22, 6.73, 46.52], [3.46, 2.01, 45.95], [5.22, 9.08, 45.85], [3.47, 4.36, 45.28], [3.47, 9.42, 44.25], [5.22, 4.03, 43.67], [3.46, 7.07, 43.57], [5.22, 1.68, 43.0], [5.22, 6.73, 41.96], [3.46, 2.01, 41.4], [5.22, 9.08, 41.3], [3.47, 4.36, 40.72], [3.47, 9.42, 39.69], [5.22, 4.05, 39.1], [3.45, 7.06, 39.03], [5.25, 1.72, 38.41], [5.2, 6.71, 37.43], [3.48, 2.01, 36.82], [5.17, 9.09, 36.85], [3.42, 4.25, 35.9], [3.48, 9.5, 35.2], [5.27, 3.83, 34.44], [3.42, 7.18, 34.54], [5.05, 6.15, 33.02], [1.72, 0.95, 56.34], [6.98, 1.95, 55.06], [1.71, 9.02, 55.0], [6.97, 4.39, 54.48], [6.97, 9.45, 53.41], [1.72, 4.02, 52.89], [6.97, 7.09, 52.74], [1.71, 1.66, 52.16], [1.71, 6.75, 51.14], [6.97, 2.02, 50.56], [1.72, 9.08, 50.41], [6.97, 4.36, 49.83], [6.97, 9.42, 48.8], [1.72, 4.03, 48.23], [6.97, 7.07, 48.12], [1.71, 1.68, 47.56], [1.71, 6.73, 46.52], [6.97, 2.01, 45.95], [1.72, 9.08, 45.85], [6.97, 4.36, 45.28], [6.97, 9.42, 44.25], [1.72, 4.03, 43.67], [6.97, 7.07, 43.57], [1.71, 1.68, 43.0], [1.71, 6.73, 41.96], [6.97, 2.01, 41.4], [1.72, 9.08, 41.3], [6.97, 4.36, 40.72], [6.97, 9.42, 39.69], [1.71, 4.04, 39.11], [6.96, 7.06, 39.01], [1.71, 1.69, 38.41], [1.71, 6.73, 37.41], [6.99, 2.02, 36.77], [1.68, 9.14, 36.77], [0.13, 4.28, 35.84], [6.89, 9.39, 35.22], [1.83, 3.53, 34.22], [6.82, 7.02, 34.48], [1.64, 7.29, 33.02]], "largest_force_eV_per_A": 0.074}, "notes_on_the_results": {"warnings": ["Alone, the slab of RuIn₃ has states deep in its gap, as a face that isn't fully reconstructed does. Its bare levels, the dipole and the work may therefore be far from a real surface's, and so may the line-up where the crystals hardly bond.", "The joined cell has next to no gap in r²SCAN, so the offsets depend on how the states there are filled.", "The joined cell has rearranged, moving an atom of In in RuIn₃ by 2.0 Å, and another search could end elsewhere.", "Alone, the slab of RuIn₃ has rearranged, moving an atom of In by 3.5 Å. Its bare levels are that slab's, and the work is measured against it."]}, "run_times": ["structure search with the learned potential PET-MAD and D3 (160 atoms): 473 s on 16 vCPUs (AMD EPYC).", "r²SCAN+rVV10 potentials and edges of a bulk crystal in our DFT code, 2 runs (8 to 16 atoms): 6 to 7 s each on 16 vCPUs (AMD EPYC, Intel Xeon).", "HSE06 band edges of a bulk crystal in our DFT code (16 atoms): 5 s on 60 vCPUs (AMD EPYC).", "HSE06 band edges of a bulk crystal in our DFT code (8 atoms): 6 s on 16 vCPUs (AMD EPYC).", "r²SCAN+rVV10 relaxation of a slab in our DFT code, 7 runs (80 to 160 atoms): 49 to 717 s each on 16 vCPUs (AMD EPYC, Intel Xeon).", "r²SCAN+rVV10 single point of a slab in our DFT code, 7 runs (80 to 160 atoms): 43 to 283 s each on 16 vCPUs (AMD EPYC, Intel Xeon)."]}